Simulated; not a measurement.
{"formula": "AuIn5Te8", "space_group": "C2", "property": "surface energy and band edges", "of": {"face": "(0 0 1)", "terminations": ["half a plane of InTe2, with Te at 2.04 Å beneath it as cut", "half a plane of InTe2, with Te at 1.93 Å beneath it as cut"]}, "method": {"name": "r²SCAN+rVV10 on a slab, with HSE06 for the band edges that are marked so", "program": "dft", "known_error": "We haven't tested such a face's values against measurement."}, "notes": ["The surface stress is rough: in our test on one face of a metal, it went from 0.8 to 1.9 N/m with the mesh and the thickness.", "The cut leaves half of one plane on each side, and a face that ends in a whole plane can have very different values.", "The cut breaks 4.6 In–Te (2.77 to 2.87 Å) and 0.9 Au–Te (2.73 Å) bonds per nm², for the two new faces together.", "The slab's two sides differ, so its energy and stress are their means, and any pair of numbers is in the order of the terminations.", "The slab is bare and stoichiometric. A learned potential (PET-OMat) chose its cut and starting positions, from which r²SCAN+rVV10 relaxed it, with its middle held. A reconstruction may have been missed.", "The remaining notes are on the crystal's structure and ground state.", "The ground state's two gaps alone don't show whether spin–orbit coupling has inverted the bands.", "Without spin–orbit coupling, a narrow gap in r²SCAN+rVV10 of a compound of Sb, Te, Hg or Tl can be too wide as well as too narrow.", "With spin–orbit coupling a gap in r²SCAN+rVV10 is usually too narrow, unless the bands are inverted, so it needn't be nearer the real one than the gap without."], "caution": "Some of these results are doubtful; see the notes after them.", "values": {"mean_surface_energy_J_per_m2": 0.51, "ionisation_energy_eV": null, "electron_affinity_eV": null, "mean_tensile_surface_stress_averaged_over_directions_N_per_m": 0.3, "outer_atoms_move_out_from_slab_middle_A": [{"Te": -0.02, "In": -0.76}, {"Te": {"least": -0.03, "greatest": 0.16}, "In": -0.68}]}, "structure": {"cell": {"a": 8.832, "b": 12.441, "c": 8.834, "beta": 90.15}, "sites": [["Au", "2a", 0, 0, 0], ["In", "2a", 0, 0.485, 0], ["In", "2b", 0, 0.0086, 0.5], ["In", "2b", 0, 0.4952, 0.5], ["In", "4c", 0.2367, 0.2466, 0.2431], ["Te", "4c", 0.0194, 0.6331, 0.2474], ["Te", "4c", 0.034, 0.1334, 0.7575], ["Te", "4c", 0.2396, 0.8619, 0.0261], ["Te", "4c", 0.2453, 0.8603, 0.4751]], "relaxed_in": "r²SCAN+rVV10", "starting_structure": "a guess, made by putting other elements into another crystal's structure, and relaxing or resizing it with learned potentials", "slab": {"atoms": 84, "thickness_A": 26.5, "surface_cell": {"a": 7.63, "b": 14.64, "gamma": 100.2}}}, "ground_state": {"method": "r²SCAN+rVV10", "program": "dft", "energy_above_hull_meV_per_atom": 0, "magnetic_order": "none"}, "notes_on_the_results": {"notes": ["Once relaxed, the slab seems to have an electric field inside, which tilts its levels from one face to the other. So its levels are unreliable, and aren't given as values.", "Relaxing forms new Au–In bonds of 2.85 Å.", "It moves In atoms by up to 1.3 Å, so the values are of a face that has rearranged, and may no longer end as it was cut.", "The slab has no gap, because its faces have states of their own or charge passes between them. Moments or a larger reconstruction could open a gap and lower the energy.", "The values leave out spin–orbit coupling, which takes the crystal's gap from 0.37 to 0.24 eV, and can move both band edges. If it inverts the bands, the real face may have states that cross the gap.", "Another cut of this face gives 0.42 J/m², as the mean of its two sides."]}, "run_times": {"this_property": ["The learned potential PET-OMat, first guess at the structure, which DFT may not use (14 atoms): 8 s on 4 vCPUs (Intel Xeon).", "The learned potential PET-OMat, screening and relaxations of candidate slabs, 4 runs (at most 128 atoms): from 1.7 min (1 face) to 8.8 min (16 faces) on 16 vCPUs, summing to 15 min.", "r²SCAN+rVV10 relaxation in a fixed cell, 9 runs (cell with vacuum): from 45 s (28 atoms, 9 k-points, 6 steps) to 8.3 min (84 atoms, 15 k-points, 10 steps) on 16 vCPUs, summing to 24 min.", "r²SCAN+rVV10 single point, 33 runs: from 7 s (14 atoms, 4×4×4 k-mesh) to 12 min (84 atoms, 32 k-points, cell with vacuum) on 16 vCPUs, summing to 77 min.", "r²SCAN+rVV10 single point with band energies, 3 runs (cell with vacuum): from 2.6 min (42 atoms, 16 k-points, bands at 20 k-points) to 6.5 min (70 atoms, 12 k-points, bands at 14 k-points) on 16 vCPUs, summing to 12 min.", "r²SCAN+rVV10 single point with band energies, 2 runs (14 atoms, 45 k-points, bands at 1 k-point): 20 to 21 s each on 4 vCPUs (AMD EPYC).", "HSE06 single point with band energies (14 atoms, 45 k-points, bands at 3 k-points): 93 s on 32 vCPUs (Intel Xeon).", "HSE06 single point, 4 runs (cell with vacuum): from 2.0 min (42 atoms, 4 k-points) to 11 min (56 atoms, 6 k-points) on 16 vCPUs, summing to 21 min.", "Together these used 40 vCPU-hours.", "These runs were for 8 cuts of its faces together."]}}